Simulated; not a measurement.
{"property": "local vibrational modes of a defect", "host": "hexagonal La₂O₃", "formula": "La2O3", "defect": "Ge on a site of La paired with N on a site of O", "symbol": "Ge_La–N_O", "charge": "+2", "space_group_of_the_host": "P-3m1", "series": ["Local modes of N on a site of O paired with another defect, in hexagonal La₂O₃", "Local modes of Ge_La–N_O in hexagonal La₂O₃, by charge", "Local modes of Ge_La–N_O(+2) across hosts"], "method": "Every value is calculated by DFT, and not measured, in the plane-wave PAW program VASP 6.6.1, and is in the meta-GGA r²SCAN unless it's under another method's name. The cell has 70 sites, on the lattice of r²SCAN in our DFT code, with one mean-value k-point, a cutoff of 500 eV and the PAW files Ge_d, La_GW, N_GW_new and O_GW_new. Its charge has a uniform background, and its forces no correction for that. Each run began with a rough one in PBEsol, from neutral atoms, whose mismatch in charge can set off a BRMIX warning there. The form and spin that it starts from were the lowest at this charge in HSE06, in a search of many sites, shapes and spins in our DFT code, on an earlier build, in which this charge is stable for some Fermi levels. That leaves out states whose carrier spreads into the host's bands. Such a search misses a lower form in about 4% of cases. r²SCAN relaxed that start, and moved the light atom (N#1) by ±0.02 Å along three axes. The other force constants began as the perfect supercell's in r²SCAN, with guessed springs for new bonds. Those that a local mode needs were then calculated, by further moves along it, until at least 95% of it lay along calculated moves. That analysis is by our own code. To compare methods, the screened hybrid HSE06 and the GGAs PBEsol and RPBE were each set to relax the defect in that cell, and to move it there along the highest of those modes, up to three (only the highest of a degenerate set), allowing for a small change in their shape. All keep that one lattice. Each method's own would change its values. There is no dispersion term, spin–orbit coupling, temperature or zero-point expansion of the lattice.", "lab_check": "For modes of heavier atoms, r²SCAN passed a check against 45 measured lines in semiconductors, with none in an oxide. It found no mode for one. Its harmonic values of the rest were 2.0% off on average and 9% at worst, and its changes between defects in one host were 8% off, with the right sign in 269 of the 270 that were over 3%. HSE06 was about 2% off, and PBEsol and RPBE 3 to 4% too low. Over both H and heavier atoms, 45 isotope shifts were 4.6% off. Most of the measured lines were read in abstracts, reviews and tables, and no mode in a gap of the host's bands was among them.", "known_error": "In 95 defects in oxides, nitrides and other crystals with wide gaps, a cell of about twice this size changed local modes by 0.5% on average and 2.6% at most, but for one that relaxed otherwise. A 2×2×2 k-mesh changed those of about 120 defects by 0.2% on average and 3% at most. Harder PAW files at 950 eV changed 115 defects' modes by 0.5% on average and 7% at most. Moving every atom changed three defects' by at most 0.2%. A mode near a band's edge can count as local in one cell and not in another, and one can be missed if it's weakly localised, above all in a gap, or if it lies mostly on a displaced neighbour. Under 1,000 cm⁻¹ HSE06's values, which come from its forces, are now and then rough. ", "definitions": "A local mode here lies outside the perfect crystal's phonon bands (over 1% above their top, or in a gap and 2.5% clear of them), and has at least 30% of its kinetic energy on the light atoms and their neighbours. The defect's other atoms may have modes of their own, which are given apart, and only where they were calculated and lie over 2% above the bands. The point group is that of the atoms within about 3 Å of the defect, to 0.05 Å. Modes that it makes degenerate are given as one, at their mean, since the cell's shape and its k-points can split them, and can lower the point group too. Wavenumbers are harmonic unless they're called anharmonic, and are for each element's commonest isotope. Whether a mode shows in infrared absorption or Raman scattering isn't calculated. A light atom's force constants and own wavenumbers are with every other atom held, along its three principal axes, and aren't lines of a spectrum. Its quartiles are those of the wavenumbers among which its kinetic energy along that axis is shared once all atoms move. Inside the host's bands these are rough, since they rest mostly on the perfect crystal's force constants, and are no sharp lines. A small v is a vacancy.", "notes": ["The calculated moves show that the defect has a further mode above the host's bands. It has no value here, as it lies mostly on other atoms, or wasn't calculated in full."], "structure_in_r²SCAN": {"shape": "One Ge lies 0.52 Å from a 7-fold site of La, with 3 O at 1.79 to 1.81 Å and 1 N at 1.85 Å. One N lies between the sites, with 1 O at 1.51 Å, 1 Ge at 1.85 Å and 3 La at 2.58 to 3.33 Å. A 4-fold site of O is empty, 2.40 Å from the Ge and 1.60 Å from the N. Those two atoms are 1.85 Å apart.", "point_group": "C1", "atoms_Å": {"N#1": "0.000 0.000 0.000", "O#2": "-0.800 -1.015 -0.787", "Ge#3": "-1.099 1.077 1.035", "La#4": "1.058 -2.298 0.528", "La#5": "1.064 0.065 -2.360", "La#6": "3.049 1.241 0.480", "O#7": "-0.973 2.869 0.975", "O#8": "-2.702 0.286 1.038", "O#9": "-0.738 0.946 2.808"}, "largest_force_left_eV/Å": 0.007}, "electrons_in_r²SCAN": {"net_spin_μB": 0, "least_gap_within_one_spin_at_the_k_point_eV": 3.32, "energies_of_other_net_spins_above_it_unrelaxed_eV": {"2 μB": 3.12}}, "top_of_the_host's_phonon_bands_in_r²SCAN": "552 cm⁻¹, from the force constants of a perfect cell of 120 sites. Those lack the long-range field of the longest longitudinal optical waves, which may lie higher, or in a gap. Without that field a gap among the optical bands can also close, and a mode in it then isn't listed.", "local_modes": [{"r²SCAN_wavenumber_cm⁻¹": 793, "degeneracy": 1, "lies": "44% above the host's phonon bands", "motion": "N#1 moves to and fro between O#2 and Ge#3, lengthening one distance as it shortens the other: an asymmetric stretch.", "shares_of_its_kinetic_energy": {"N#1": 0.64, "O#2": 0.32, "Ge#3": 0.03}, "moves_for_a_longest_of_1": {"N#1": "0.02 0.77 0.64", "O#2": "-0.32 -0.45 -0.35", "Ge#3": "0.06 -0.04 -0.05", "O#7": "0.00 0.05 0.00", "O#8": "-0.04 -0.04 -0.01"}, "changes_of_bonds_with_those_moves": {"N#1–O#2": 1.52, "N#1–Ge#3": -0.88, "N#1–La#4": 0.54, "N#1–La#5": 0.56, "N#1–La#6": -0.4}, "direction_of_N#1's_move": "50° from the c axis", "isotopes_in_r²SCAN": [{"change": "¹⁵N in place of ¹⁴N at N#1", "wavenumber_cm⁻¹": 776, "shift_cm⁻¹": -16.9}, {"change": "¹⁸O in place of ¹⁶O at O#2", "wavenumber_cm⁻¹": 779, "shift_cm⁻¹": -13.5}], "by_method_cm⁻¹": {"r²SCAN": 793, "HSE06": 857, "PBEsol": 802, "RPBE": 769, "r²SCAN with harder PAW files at 950 eV": 793}, "methods'_range_as_%_of_their_mean": 10.9}, {"r²SCAN_wavenumber_cm⁻¹": 674, "degeneracy": 1, "lies": "22% above the host's phonon bands", "shares_of_its_kinetic_energy": {"O#7": 0.35, "O#9": 0.23, "N#1": 0.14, "Ge#3": 0.12, "O#8": 0.07, "O#2": 0.04}, "moves_for_a_longest_of_1": {"N#1": "0.68 -0.05 -0.13", "O#2": "-0.25 -0.17 -0.13", "Ge#3": "0.05 0.23 0.14", "O#7": "-0.01 -0.99 0.15", "O#8": "-0.44 -0.15 0.02", "O#9": "-0.21 0.20 -0.77"}, "changes_of_bonds_with_those_moves": {"N#1–O#2": 0.57, "N#1–Ge#3": 0.68, "N#1–La#4": -0.29, "N#1–La#5": -0.39, "N#1–La#6": -0.58}, "isotopes_in_r²SCAN": [{"change": "¹⁵N in place of ¹⁴N at N#1", "wavenumber_cm⁻¹": 671, "shift_cm⁻¹": -2.5}], "by_method_cm⁻¹": {"r²SCAN": 674, "HSE06": 685, "PBEsol": 647, "RPBE": 645, "r²SCAN with harder PAW files at 950 eV": 674}, "methods'_range_as_%_of_their_mean": 6.0}, {"r²SCAN_wavenumber_cm⁻¹": 646, "degeneracy": 1, "lies": "17% above the host's phonon bands", "shares_of_its_kinetic_energy": {"N#1": 0.48, "O#8": 0.17, "Ge#3": 0.12, "O#2": 0.11, "O#7": 0.07}, "moves_for_a_longest_of_1": {"N#1": "0.96 -0.14 -0.23", "O#2": "-0.32 -0.25 -0.21", "Ge#3": "-0.21 -0.05 0.06", "O#7": "0.05 0.35 -0.03", "O#8": "0.52 0.21 0.04", "O#9": "0.03 -0.01 0.05"}, "changes_of_bonds_with_those_moves": {"N#1–O#2": 0.74, "N#1–Ge#3": 0.9, "N#1–La#4": -0.47, "N#1–La#5": -0.61, "N#1–La#6": -0.8}, "direction_of_N#1's_move": "77° from the c axis", "isotopes_in_r²SCAN": [{"change": "¹⁵N in place of ¹⁴N at N#1", "wavenumber_cm⁻¹": 634, "shift_cm⁻¹": -11.9}], "by_method_cm⁻¹": {"r²SCAN": 646, "HSE06": 656, "PBEsol": 619, "RPBE": 621, "r²SCAN with harder PAW files at 950 eV": 645}, "methods'_range_as_%_of_their_mean": 5.8}], "modes_above_the_bands_on_the_defect's_other_atoms": [{"r²SCAN_wavenumber_cm⁻¹": 706, "atom_with_the_largest_share": "O (53%), 2.9 Å from the nearest light atom, with Ge at 1.79 Å, La at 2.47 Å, La at 2.54 Å, O at 2.73 Å, La at 2.74 Å, N at 2.91 Å, O at 2.94 Å, O at 2.98 Å, O at 3.05 Å and O at 3.08 Å"}], "light_atoms_in_r²SCAN": [{"atom": "N#1", "neighbours_Å": {"O#2": 1.513, "Ge#3": 1.855, "La#4": 2.584, "La#5": 2.589, "La#6": 3.326}, "principal_axes": [{"axis": "-0.39 0.68 0.62", "force_constant_eV/Å²": 24.8, "own_wavenumber_cm⁻¹": 694, "quartiles_cm⁻¹": [650, 790, 790]}, {"axis": "0.91 0.36 0.17", "force_constant_eV/Å²": 15.2, "own_wavenumber_cm⁻¹": 543, "quartiles_cm⁻¹": [250, 650, 670]}, {"axis": "0.11 -0.63 0.77", "force_constant_eV/Å²": 3.96, "own_wavenumber_cm⁻¹": 277, "quartiles_cm⁻¹": [230, 270, 290]}]}], "bonds_by_method_Å": {"N#1–O#2": {"r²SCAN": 1.513, "HSE06": 1.488, "PBEsol": 1.489, "RPBE": 1.516, "r²SCAN with harder PAW files at 950 eV": 1.512}}, "host_crystal": {"primitive_cell_Å": ["3.9352 0.0000 0.0000", "-1.9676 3.4080 0.0000", "0.0000 0.0000 6.1270"], "supercell_matrices": {"70 sites": [[2, -1, 0], [-1, -3, -1], [1, 3, -1]]}}, "run_times": ["r²SCAN relaxation, force constants and local modes, in VASP, in the small cell (70 atoms): 5,618 s on 16 vCPUs (AMD EPYC).", "HSE06 relaxation and displacements, in VASP, in the small cell (70 atoms): 7,669 s on 32 vCPUs (Intel Xeon).", "PBEsol relaxation and displacements, in VASP, in the small cell (70 atoms): 2,023 s on 16 vCPUs (AMD EPYC).", "RPBE relaxation and displacements, in VASP, in the small cell (70 atoms): 1,346 s on 16 vCPUs (AMD EPYC).", "r²SCAN relaxation and displacements, in VASP, in the small cell, with harder PAW files at 950 eV (70 atoms): 9,150 s on 16 vCPUs (AMD EPYC).", "r²SCAN single point at another spin, in VASP, in the small cell (70 atoms): 372 s on 16 vCPUs (AMD EPYC)."]}